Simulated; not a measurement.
{"reaction": "RuF5 + Al(CH3)3 → Ru(CH3)F4 + Al(CH3)2F", "what": "Exchange of ligands in the gas: F on Ru changes places with CH3 on the Al of Al(CH3)3.", "about": "One reaction of two uncharged molecules in the gas. The first is a precursor for atomic layer or chemical vapour deposition, a fragment of one or the product of its earlier exchanges, and the other a co-reactant, etchant, by-product or radical that it may meet. Such reactions run where doses overlap, and are only analogues of those on a surface. The reaction was listed by rule, so the same pair may react faster in another way, and its molecules may never have been made. Each is taken as a monomer, though some, such as BH3 and many of Al's, dimerise. Formulas show which atoms are joined, and no multiple bonds.", "method": {"program": "PySCF 2.15.1, in Gaussian basis sets with density fitting. Elements beyond Kr have scalar-relativistic core potentials, and lighter ones no relativity.", "search": "The learned potential OrbMol-v2 searched each molecule's shapes, conformers and spins. It sought the path from random guesses with the bonds half made, and by drawing the free molecules together, and followed each saddle down on both sides. Isomers of one complex are taken to interconvert freely.", "structures": "The lowest few forms of each molecule and the lowest path's saddles were relaxed in ωB97X-D3(BJ), in def2-TZVP with def2-SVP on C and H. So were that path's intermediates, and the reactants' complex and the deepest one where the potential binds them by over 34 kJ/mol, in one whole spin. That functional also gave the harmonic vibrations (by finite differences), the dipoles, the Mayer bond orders and the Hirshfeld charges, whose free atoms are spherical, spin-restricted Hartree–Fock ones.", "energies": "Single points on those structures in def2-TZVPD, with no counterpoise correction. ωB97M-V is the main method, and each molecule has the spin that is lowest in it. Open shells are unrestricted, and so is a singlet saddle, pair's complex or molecule with a partly filled d shell, where ωB97X-D3(BJ) finds that lower. Those states were tested for stability only in that functional, from which the others start. The d⁰ molecules of Cr, Ru and Os were tested too, unless a doubt says otherwise, but are taken as open shells only where all four functionals prefer that by 8 kJ/mol or more, since exact exchange favours it. Other singlet molecules are restricted and untested. r²SCAN has no exact exchange, and usually puts barriers too low. Spin–orbit coupling is left out, but for the levels of free O, OH and halogen atoms, which are from separate first-order PBE0 runs in our DFT code.", "CCSD(T)": "On restricted Hartree–Fock orbitals with a frozen core, in def2-TZVPP, plus MP2's change on going to def2-QZVPP. It isn't extrapolated to a complete basis. Transition metals' outer s and p shells, and the d shells of Ga to Br and In to I, are correlated in these valence bases with no counterpoise correction, which overbinds their saddles and complexes (by up to 26 kJ/mol, or 39%, in a few tests in MP2).", "thermal_terms": "Ideal gases at 1 bar, of rigid rotors with unscaled harmonic vibrations, each in one conformer. The entropy of modes under about 100 cm⁻¹ is damped by Grimme's formula. All the methods share these terms.", "rates": "Transition-state theory from the free reactants over each saddle, with Eckart's tunnelling. That is in series with their meeting, as hard spheres 5 Å across, and with the products' parting, by detailed balance with such a meeting (or for a single product, with its falling apart at kT/h). They're forward rates, in the limit of high pressure, with any complex in a steady state. An error of 10 kJ/mol changes one eightfold at 300 °C. The shared entropies' error can be tenfold too, and isn't in the spread."}, "known_errors": ["Against measurements on small molecules, ωB97M-V missed three of our five marks. Its reaction enthalpies are off by 7 kJ/mol on average (8%) in 27 cases with no transition metal, which passed, and by 20 (24%) in 14 with one, which missed. Its 16 rates of abstraction are off threefold on average, which passed. Its 12 other rates are off twentyfold, and their changes between like cases by 106%, which missed. The worst are its only two of transition metals: Ti(NMe2)4 with NH3 is ten million times too slow, for no known reason, and Fe(CO)4 with H2, which changes spin, 20,000 times too fast. Its 20 activation energies are off by 7 kJ/mol (42%), which missed. In that order CCSD(T), which lacks that Ti case, is off by 6%, 16%, elevenfold, eightfold and 21%. Four more cases have no calculated rate. Nearly all the rates are of silanes and germanes, and none is of Mo, W, Ru, Rh or Ir, nor of an exchange between centres, a silylation, an addition to an oxo or a transfer of O.", "In 47 random cases with a rate, most of them small, a separate search from other random starts gave one over ten times higher in 1 (2%), by 300,000 times, and over ten times lower in 2.", "DFT refines only the potential's lowest saddle for a stage, unless that fails. "], "molecules": {"RuF5": {"spin": "quartet", "reacting_bonds": ["Ru–F 1.83 Å, order 0.89"], "charges_e": ["Ru +1.02"], "dipole_D": 0.68, "symmetry_number": 4}, "Al(CH3)3": {"spin": "singlet", "reacting_bonds": ["Al–C 1.96 Å, order 1.05"], "dipole_D": 0.01, "symmetry_number": 6}, "Ru(CH3)F4": {"spin": "quartet", "reacting_bonds": ["Ru–C 2.02 Å, order 1.04"], "charges_e": ["Ru +0.89"], "dipole_D": 2.57, "symmetry_number": 4}, "Al(CH3)2F": {"spin": "singlet", "reacting_bonds": ["Al–F 1.67 Å, order 1.06"], "charges_e": ["Al +0.65"], "dipole_D": 1.97, "symmetry_number": 2}}, "reaction_enthalpy_at_298_K_kJ_mol": {"ωB97M-V": -300.5, "PW6B95-D3(BJ)": -296.7, "PBE0-D3(BJ)": -287.8, "r²SCAN-D4": -272.4, "CCSD(T)": -319.4, "range": "47.0 kJ/mol, 16% of their mean size", "signs": "agree"}, "of_which_zero_point_kJ_mol": 4.3, "reaction_entropy_at_298_K_J_mol_K": 12.2, "ωB97M-V_reaction_free_energy_at_1_bar_kJ_mol": {"100 °C": -305.0, "200 °C": -306.1, "300 °C": -307.2, "400 °C": -308.2}, "paths": [{"whole_spin": "quartet", "tries": 64, "path": "The lowest found. A lower one may exist.", "stages": [{"no_barrier": "On the potential the free reactants can fall together into the products' complex with no barrier. ωB97X-D3(BJ) single points at 21 places on that approach, from +10 to -357 kJ/mol over those molecules in their lowest spins, show none over 4 kJ/mol, though one between two of them wouldn't show, and that functional and basis tend to bind more than ωB97M-V does."}], "lowest_complexes_found": [{"what": "the reactants' complex", "enthalpy_over_the_free_reactants_at_298_K_kJ_mol": {"ωB97M-V": -182.5, "PW6B95-D3(BJ)": -174.1, "PBE0-D3(BJ)": -151.9, "r²SCAN-D4": -121.0, "range": "61.5 kJ/mol, 39% of their mean size", "signs": "agree"}, "entropy_at_298_K_J_mol_K": -138.8, "parting": ["Ru–F 2.10 Å, order 0.28", "Al–C 2.38 Å, order 0.46"], "forming": ["Ru–C 4.32 Å, order 0.00", "Al–F 1.75 Å, order 0.66"], "charge_on_the_first_reactants_atoms_e": -0.4, "spin_on_them": 2.01}]}], "rates": {"no_saddle": "The methods enter only by the reaction's free energy, so their agreement says nothing of the rate's error.", "°C": [100, 200, 300, 400], "log10_rate_constant_cm3_per_molecule_and_s": {"hard spheres": [-9.5, -9.5, -9.4, -9.4]}, "ωB97M-V_log10_chance_per_collision": [0.0, 0.0, 0.0, 0.0], "ωB97M-V_limited_at_300_°C_by": "the reactants' meeting, so this is only a ceiling, and the need to line up can make the real rate far lower"}, "run_times": ["search over shapes, conformers and spins, with the learned potential OrbMol-v2, 4 runs (6 to 13 atoms): 19 to 35 s each on 4 vCPUs (AMD EPYC).", "ωB97X-D3(BJ) relaxations and vibrations, and single points in four functionals, in PySCF (6 atoms): 4,537 s on 16 vCPUs (AMD EPYC).", "ωB97X-D3(BJ) relaxations and vibrations, and single points in four functionals, in PySCF, 2 runs (10 to 13 atoms): 127 to 320 s each on 4 vCPUs (AMD EPYC).", "ωB97X-D3(BJ) relaxations and vibrations, and single points in four functionals, in PySCF (9 atoms): 1,331 s on 8 vCPUs (AMD EPYC).", "search for a reaction's path, with the learned potential OrbMol-v2 (19 atoms): 567 s on 16 vCPUs (AMD EPYC).", "ωB97X-D3(BJ) single points along a path, in PySCF (19 atoms): 1,337 s on 16 vCPUs (AMD EPYC).", "ωB97X-D3(BJ) relaxation of a complex, its vibrations, and single points in four functionals, in PySCF, 2 runs (19 atoms): 2,390 to 2,946 s each on 16 vCPUs (AMD EPYC).", "ωB97X-V relaxation of a complex, in PySCF (19 atoms): 1,397 s on 32 vCPUs (AMD EPYC).", "CCSD(T) in a triple-zeta basis, and MP2 in that and a quadruple-zeta one, in PySCF, 2 runs (6 to 9 atoms): 1,750 to 4,043 s each on 16 vCPUs (AMD EPYC).", "CCSD(T) in a triple-zeta basis, and MP2 in that and a quadruple-zeta one, in PySCF, 2 runs (10 to 13 atoms): 176 to 398 s each on 8 vCPUs (AMD EPYC)."]}